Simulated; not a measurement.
{"formula": "Ba2Ti3Ru4O18", "space_group": "P2_1/c", "property": "Bader charges", "method": {"name": "r²SCAN, with Bader's analysis of the density", "program": "our DFT code", "known_error": "In our tests on over 100 crystals, our DFT code's and VASP's mean charges of an element differed by 0.01 e in the median, and by about 0.3 e at most, in perchlorates, where our DFT code's match a calculation with all the electrons."}, "notes": ["Sites are numbered by element in the order of the structure's list, and are given only where an element's atoms differ by 0.05 e or more.", "A Bader charge is not an oxidation state: in a salt it's usually smaller, and in an alloy it also counts how the atoms share the space.", "Our own script averages the atoms' charges, and gives any maximum of the density on a bond between two like atoms of a non-metal or metalloid to those atoms.", "The remaining notes are on the crystal's structure and ground state.", "r²SCAN can choose the wrong magnetic order, or give one to a crystal that really has none."], "caution": "The crystal's structure or ground state is in some doubt; see the notes after the results.", "values": {"mean_charges_e": {"Ba": 1.69, "Ti": 2.33, "Ru": 2.14, "O": -1.05}, "charges_of_unlike_sites_e": {"O1": -1.05, "O2": -1.09, "O3": -0.99, "O4": -1.15, "O5": -0.88, "O6": -1.1, "O7": -1.03, "O8": -1.1, "O9": -1.08}, "mean_basin_volumes_Å3": {"Ba": 22.6, "Ti": 6.9, "Ru": 9.7, "O": 12.2}}, "structure": {"cell": {"a": 9.852, "b": 9.91, "c": 7.121, "beta": 110.77}, "sites": [["Ba", "4e", 0.1998, 0.0929, 0.6401], ["Ti", "2a", 0, 0, 0], ["Ti", "4e", 0.3807, 0.0126, 0.2705], ["Ru", "4e", 0.1121, 0.7494, 0.2319], ["Ru", "4e", 0.4883, 0.7427, 0.4915], ["O", "4e", 0.0224, 0.5887, 0.2643], ["O", "4e", 0.0699, 0.1636, 0.9206], ["O", "4e", 0.1064, 0.6733, 0.9725], ["O", "4e", 0.1932, 0.5701, 0.669], ["O", "4e", 0.3019, 0.6791, 0.3561], ["O", "4e", 0.3232, 0.1715, 0.3603], ["O", "4e", 0.4093, 0.0898, 0.0519], ["O", "4e", 0.4175, 0.5824, 0.0433], ["O", "4e", 0.4918, 0.6615, 0.7473]], "relaxed_in": "r²SCAN", "starting_structure": "a guess, made by putting other elements into another crystal's structure, and relaxing or resizing it with learned potentials"}, "ground_state": {"method": "r²SCAN", "program": "our DFT code", "energy_above_hull_meV_per_atom": 0, "magnetic_order": "antiferromagnetic"}, "notes_on_the_results": {"notes": ["The remaining notes are on the crystal's structure and ground state.", "Without a U, the gap in r²SCAN of a compound with moments on an open d shell can be several times too narrow.", "The ground state leaves out spin–orbit coupling, which is strong on Ru, and can change or remove the moments, and with them the order and any gap."]}, "run_times": {"this_property": ["Our DFT code, r²SCAN single point with Bader charges (108 atoms, 36 k-points, spin-polarised): 8.1 min on 16 vCPUs (AMD EPYC)."]}}